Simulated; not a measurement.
{"property": "local vibrational modes of a defect", "host": "wurtzite GaN", "formula": "GaN", "defect": "S on a site of N paired with an interstitial H", "symbol": "S_N–H_i", "charge": "0", "space_group_of_the_host": "P6_3mc", "series": ["Local modes of an interstitial H paired with another defect, in wurtzite GaN", "Local modes of S_N–H_i in wurtzite GaN, by charge", "Local modes of S_N–H_i(0) across hosts"], "method": "Every value is calculated by DFT, and not measured, in the plane-wave PAW program VASP 6.6.1, and is in the meta-GGA r²SCAN unless it's under another method's name. The cell has 72 sites, on the lattice of r²SCAN in our DFT code, with one mean-value k-point, a cutoff of 500 eV and the PAW files Ga_d_GW, H_GW, N_GW_new and S_GW. Each run began with a rough one in PBEsol. The form and spin that it starts from were the lowest at this charge in HSE06, in a search of many sites, shapes and spins in our DFT code, on an earlier build, in which this charge is stable for some Fermi levels. That leaves out states whose carrier spreads into the host's bands. Such a search misses a lower form in about 4% of cases. r²SCAN relaxed that start, and moved the light atom (H#1) by ±0.02 Å along three axes. The other force constants began as the perfect supercell's in r²SCAN, with guessed springs for new bonds. Those that a local mode needs were then calculated, by further moves along it, until at least 95% of it lay along calculated moves. That analysis is by our own code. To compare methods, the screened hybrid HSE06 and the GGAs PBEsol and RPBE were each set to relax the defect in that cell, and to move it there along the highest of those modes, up to three (only the highest of a degenerate set), allowing for a small change in their shape. All keep that one lattice. Each method's own would change its values. There is no dispersion term, spin–orbit coupling, temperature or zero-point expansion of the lattice.", "lab_check": "For modes of H, r²SCAN passed a check against 43 measured lines, mostly stretches, in Si, Ge, III–V and II–VI compounds and oxides. Taking the anharmonic fundamental where one is given, it was 3.3% off on average and 12% at worst, and its changes between defects in one host were 15% off, with the right sign in all 61 that were over 3%. Ten of those stretches have only a harmonic value, which was 5% too high on average. With the same anharmonic shifts, HSE06 was about 4% off (mostly too high), PBEsol 6% (mostly too low) and RPBE 3%. Over both H and heavier atoms, 45 isotope shifts were 4.6% off. Most of the measured lines were read in abstracts, reviews and tables, and no mode in a gap of the host's bands was among them.", "known_error": "In 95 defects in oxides, nitrides and other crystals with wide gaps, a cell of about twice this size changed local modes by 0.5% on average and 2.6% at most, but for one that relaxed otherwise. A 2×2×2 k-mesh changed those of about 120 defects by 0.2% on average and 3% at most. Harder PAW files at 950 eV changed 115 defects' modes by 0.5% on average and 7% at most. Moving every atom changed three defects' by at most 0.2%. A mode near a band's edge can count as local in one cell and not in another, and one can be missed if it's weakly localised, above all in a gap, or if it lies mostly on a displaced neighbour. Under 1,000 cm⁻¹ HSE06's values, which come from its forces, are now and then rough. ", "definitions": "A local mode here lies outside the perfect crystal's phonon bands (over 1% above their top, or in a gap and 2.5% clear of them), and has at least 30% of its kinetic energy on the light atoms and their neighbours. The defect's other atoms may have modes of their own, which are given apart, and only where they were calculated and lie over 2% above the bands. The point group is that of the atoms within about 3 Å of the defect, to 0.05 Å. Modes that it makes degenerate are given as one, at their mean, since the cell's shape and its k-points can split them, and can lower the point group too. Wavenumbers are harmonic unless they're called anharmonic, and are for each element's commonest isotope. Whether a mode shows in infrared absorption or Raman scattering isn't calculated. A light atom's force constants and own wavenumbers are with every other atom held, along its three principal axes, and aren't lines of a spectrum. Its quartiles are those of the wavenumbers among which its kinetic energy along that axis is shared once all atoms move. Inside the host's bands these are rough, since they rest mostly on the perfect crystal's force constants, and are no sharp lines. A small v is a vacancy.", "structure_in_r²SCAN": {"shape": "One S lies on a 4-fold site of N, with 4 Ga at 2.24 to 2.34 Å. One H lies between the sites, with 3 Ga at 1.62 to 1.89 Å. Those two atoms are 3.95 Å apart.", "point_group": "Cs", "atoms_Å": {"H#1": "0.000 0.000 0.000", "Ga#2": "-1.302 -0.756 -0.592", "Ga#3": "-0.064 1.744 -0.720", "Ga#4": "1.486 -0.927 -0.723", "S#5": "-3.213 -1.850 -1.372"}, "largest_force_left_eV/Å": 0.009}, "electrons_in_r²SCAN": {"net_spin_μB": 0, "least_gap_within_one_spin_at_the_k_point_eV": 2.88, "energies_of_other_net_spins_above_it_unrelaxed_eV": {"2 μB": 3.06}}, "top_of_the_host's_phonon_bands_in_r²SCAN": "742 cm⁻¹, from the force constants of a perfect cell of 156 sites. Those lack the long-range field of the longest longitudinal optical waves, which may lie higher, or in a gap. Without that field a gap among the optical bands can also close, and a mode in it then isn't listed.", "local_modes": [{"r²SCAN_wavenumber_cm⁻¹": 1884, "degeneracy": 1, "lies": "154% above the host's phonon bands", "motion": "It mainly stretches Ga#2–H#1.", "shares_of_its_kinetic_energy": {"H#1": 0.98}, "moves_for_a_longest_of_1": {"H#1": "0.82 0.47 0.33"}, "changes_of_bonds_with_those_moves": {"H#1–Ga#2": 1.01, "H#1–Ga#3": -0.28, "H#1–Ga#4": -0.29}, "direction_of_H#1's_move": "71° from the c axis", "isotopes_in_r²SCAN": [{"change": "D in place of H at H#1", "wavenumber_cm⁻¹": 1344, "shift_cm⁻¹": -540.0, "ratio_of_H's_to_D's": 1.402}], "by_method_cm⁻¹": {"r²SCAN": 1884, "HSE06": 1881, "PBEsol": 1802, "RPBE": 1810}, "methods'_range_as_%_of_their_mean": 4.4}, {"r²SCAN_wavenumber_cm⁻¹": 1365, "degeneracy": 1, "lies": "84% above the host's phonon bands", "shares_of_its_kinetic_energy": {"H#1": 0.95}, "moves_for_a_longest_of_1": {"H#1": "0.49 -0.87 0.02"}, "changes_of_bonds_with_those_moves": {"H#1–Ga#3": 0.83, "H#1–Ga#4": -0.81}, "direction_of_H#1's_move": "89° from the c axis", "isotopes_in_r²SCAN": [{"change": "D in place of H at H#1", "wavenumber_cm⁻¹": 996, "shift_cm⁻¹": -369.7, "ratio_of_H's_to_D's": 1.371}], "by_method_cm⁻¹": {"r²SCAN": 1365, "HSE06": 1373, "PBEsol": 1307, "RPBE": 1331}, "methods'_range_as_%_of_their_mean": 4.9}, {"r²SCAN_wavenumber_cm⁻¹": 1219, "degeneracy": 1, "lies": "64% above the host's phonon bands", "shares_of_its_kinetic_energy": {"H#1": 0.93}, "moves_for_a_longest_of_1": {"H#1": "-0.29 -0.15 0.94"}, "changes_of_bonds_with_those_moves": {"H#1–Ga#3": 0.49, "H#1–Ga#4": 0.52}, "direction_of_H#1's_move": "19° from the c axis", "isotopes_in_r²SCAN": [{"change": "D in place of H at H#1", "wavenumber_cm⁻¹": 903, "shift_cm⁻¹": -316.3, "ratio_of_H's_to_D's": 1.35}], "by_method_cm⁻¹": {"r²SCAN": 1219, "HSE06": 1217, "PBEsol": 1158, "RPBE": 1179}, "methods'_range_as_%_of_their_mean": 5.1}], "light_atoms_in_r²SCAN": [{"atom": "H#1", "neighbours_Å": {"Ga#2": 1.617, "Ga#3": 1.888, "Ga#4": 1.894}, "principal_axes": [{"axis": "-0.82 -0.47 -0.33", "force_constant_eV/Å²": 13.0, "own_wavenumber_cm⁻¹": 1870, "quartiles_cm⁻¹": [1880, 1880, 1880]}, {"axis": "-0.49 0.87 -0.02", "force_constant_eV/Å²": 6.63, "own_wavenumber_cm⁻¹": 1338, "quartiles_cm⁻¹": [1370, 1370, 1370]}, {"axis": "-0.30 -0.15 0.94", "force_constant_eV/Å²": 5.24, "own_wavenumber_cm⁻¹": 1189, "quartiles_cm⁻¹": [1220, 1220, 1220]}], "harmonic_zero_point_energy_saved_by_D_meV": 79}], "bonds_by_method_Å": {"H#1–Ga#2": {"r²SCAN": 1.617, "HSE06": 1.621, "PBEsol": 1.63, "RPBE": 1.631}}, "host_crystal": {"primitive_cell_Å": ["3.1839 0.0000 0.0000", "-1.5920 2.7574 0.0000", "0.0000 0.0000 5.1846"], "supercell_matrices": {"72 sites": [[-2, 1, 1], [2, -1, 1], [3, 3, 1]]}}, "run_times": ["r²SCAN relaxation, force constants and local modes, in VASP, in the small cell (73 atoms): 1,168 s on 16 vCPUs (AMD EPYC).", "HSE06 relaxation and displacements, in VASP, in the small cell (73 atoms): 2,223 s on 32 vCPUs (AMD EPYC).", "PBEsol relaxation and displacements, in VASP, in the small cell (73 atoms): 399 s on 16 vCPUs (AMD EPYC).", "RPBE relaxation and displacements, in VASP, in the small cell (73 atoms): 469 s on 16 vCPUs (AMD EPYC).", "r²SCAN single point at another spin, in VASP, in the small cell (73 atoms): 307 s on 16 vCPUs (Intel Xeon)."]}